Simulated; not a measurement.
{"formula": "Mg3Au4Ga7", "space_group": "C2/m", "property": "Bader charges", "method": {"name": "r²SCAN, with Bader's analysis of the density", "program": "our DFT code", "known_error": "In our tests on over 100 crystals, our DFT code's and VASP's mean charges of an element differed by 0.01 e in the median, and by about 0.3 e at most, in perchlorates, where our DFT code's match a calculation with all the electrons."}, "notes": ["Sites are numbered by element in the order of the structure's list, and are given only where an element's atoms differ by 0.05 e or more.", "A Bader charge is not an oxidation state: in a salt it's usually smaller, and in an alloy it also counts how the atoms share the space.", "Our own script averages the atoms' charges, and gives any maximum of the density on a bond between two like atoms of a non-metal or metalloid to those atoms.", "Electrons between the atoms, as in an electride, count as an atom's unless the density has a maximum there.", "The values leave out spin–orbit coupling."], "values": {"mean_charges_e": {"Mg": 1.61, "Au": -1.47, "Ga": 0.15}, "charges_of_unlike_sites_e": {"Au1": -1.42, "Au2": -1.52, "Ga1": -0.09, "Ga2": 0.01, "Ga3": 0.45, "Ga4": 0.12}, "mean_basin_volumes_Å3": {"Mg": 6.8, "Au": 28.5, "Ga": 17.1}}, "structure": {"cell": {"a": 15.154, "b": 3.995, "c": 10.062, "beta": 123.46}, "sites": [["Mg", "2a", 0, 0, 0], ["Mg", "4i", 0.3081, 0, 0.3047], ["Au", "4i", 0.1161, 0, 0.8165], ["Au", "4i", 0.3469, 0, 0.7616], ["Ga", "2c", 0, 0, 0.5], ["Ga", "4i", 0.1713, 0, 0.443], ["Ga", "4i", 0.3265, 0, 0.9913], ["Ga", "4i", 0.4787, 0, 0.6706]], "relaxed_in": "r²SCAN", "starting_structure": "a guess, made by putting other elements into a known structure and scaling its cell"}, "ground_state": {"method": "r²SCAN", "program": "our DFT code", "energy_above_hull_meV_per_atom": 87, "magnetic_order": "none"}, "run_times": {"this_property": ["Our DFT code, r²SCAN single point with Bader charges (14 atoms, 375 k-points): 18 s on 16 vCPUs (AMD EPYC)."]}}